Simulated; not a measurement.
{"material": "I4/mmm TiAl₃(112) on Pnma BaH₂(100)", "family": "metals on semiconductors and insulators", "design": {"substrate": "BaH2", "film": "TiAl3", "fit": 1}, "method": "One abrupt interface between two stoichiometric slabs in vacuum, at 0 K, with the film strained to the substrate. Indices are on the axes of each space group's standard setting. Each crystal was relaxed beforehand in r²SCAN+rVV10 in VASP. The learned potential PET-MAD ranked its faces and endings, and with D3 chose the arrangement, and but for magnetic metals and some other magnets set the film's thinning and inner displacements and each slab's far face, which DFT holds as they are. r²SCAN+rVV10 in our DFT code (PAW, 480 eV, dipole correction) relaxed up to 6 Å on each side of the interface, and the same atoms of each slab alone, for up to three pairs of endings. The values are those of the pair with the highest work of separation less the cost of its two cuts, which is the potential's less what the bare slabs gain in DFT. Band edges are those of the unstrained bulk crystals in HSE06, plus any spin–orbit shift from r²SCAN in VASP, lined up by the atoms' potentials in each slab's middle, and followed to the interface along any field there.", "check_against_measurements": {"summary": "The barriers were compared with published measurements on 249 pairs, whatever face was measured and with a pair's two barriers related by its measured gap, and were 0.45 eV off for electrons and 0.53 for holes (root mean square), with the largest misses on wide gaps. Their differences between two substrates under one metal beat predicting none, though for electrons only narrowly without the gaps of over 5 eV, but those between two metals on one substrate didn't: they were 0.44 eV off against 0.38, though 70% of those measured at 0.2 eV or more had the right sign. The works were compared with those of 62 pairs, mostly from liquid drops on ceramics or glass and then raised by 28% (the median by which the solid metals' calculated surface energies exceed their liquids' measured surface tensions), and were 0.76 J/m² too high on average, most of all on nitrides, SiC and diamond, and their differences were worse than predicting none (1.04 against 0.54 J/m²). The dipole is unchecked. Where two metals' barriers were calculated to differ by 0.65 eV or more, the measured difference was typically a third of that, so a ranking of metals is the calculation's, and may not hold in real contacts. The 25 electron barriers that were calculated at 0.6 eV or less, with 1.5 eV or more for holes, were 0.5 eV too low on average. About a fifth of the library was added after this comparison: most of its magnets, ordered alloys and semimetals, every crystal of over 24 atoms, and those with Pr, Nd or a noble gas. Eleven electron barriers with those metals, seven of them Cr's, were then 0.77 eV off, or 0.43 without Cr on BN, which was 2.2 eV too low. Three more were stopped unfinished.", "properties": {"electron barrier": {"bar": "missed, with an error in a change of substrate of 0.63 eV, against a bar of 0.40 and 1.31 for predicting no change", "least_change_taken_as_resolved": "0.65 eV"}, "hole barrier": {"bar": "missed, with an error in a change of substrate of 0.80 eV, against a bar of 0.40 and 1.71 for predicting no change", "least_change_taken_as_resolved": "0.8 eV"}}, "failed": {"a barrier's change between two metals on one substrate": "an error of 0.44 eV, against a bar of 0.40 and 0.38 for predicting no change", "work of separation": "an error in a change of 1.04 J/m², against a bar of 0.45 and 0.54 for predicting no change"}}, "known_limit": "Against measurements of liquid metals on crystals with a gap, this method's works of separation did worse than predicting no change. They are those of ideal, clean faces, and can be many times the measured ones, above all on diamond, SiC and nitrides.", "warnings": ["Nothing tests how far the two crystals would react in time, or whether this interface could be grown. Other faces, endings or oxygen contents can give very different values."], "caution": "Some of these results are doubtful; see the notes after them.", "substrate": {"formula": "BaH2", "space_group": "Pnma", "lattice_lengths_A": [6.746, 4.127, 7.827], "face": "(100)", "cells_in_the_ending": 1, "outer_planes_before_relaxing": "H, H at 0.8 Å, Ba₂ at 1.5 Å, H at 2.2 Å", "on_the_relaxed_bare_face": "each element's outermost atom lies at a depth of 0.0 Å for H and 0.9 Å for Ba", "hse06_gap_eV": 3.88, "r2scan_rvv10_gap_without_spin_orbit_coupling_eV": 3.29, "spin_orbit_coupling_included": true, "bare_ionisation_energy_eV": 5.55, "bare_electron_affinity_eV": 1.67}, "film": {"formula": "TiAl3", "space_group": "I4/mmm", "lattice_lengths_A": [3.816, 3.816, 8.548], "face": "(112)", "cells_in_the_ending": 1, "outer_planes_before_relaxing": "TiAl₃, TiAl₃ at 2.3 Å", "on_the_relaxed_bare_face": "each element's outermost atom lies at a depth of 0.0 Å for Al and 0.2 Å for Ti", "note": "The lattice lengths are the unstrained crystal's, and the bare levels the strained film's.", "bare_work_function_eV": 4.28}, "fit": "5 cells of TiAl₃(112) on 4 of BaH₂(100), with [5-3-1] along [021], in 129.2 Å² and 264 atoms; the film is strained by −0.7% and −4.5% in the plane and +0.4% along its normal", "values": {"electron_barrier_eV": 1.36, "hole_barrier_eV": 2.53, "work_of_separation_J_per_m2": 1.34, "shortest_distance_across_A": 1.84, "interface_dipole_eV": 1.25}, "standard_errors": {}, "definitions": {"electron_barrier_eV": "The substrate's conduction edge less the Fermi level.", "hole_barrier_eV": "The Fermi level less the substrate's valence edge.", "work_of_separation_J_per_m2": "The energy to part the interface into two relaxed slabs, with the film still strained.", "shortest_distance_across_A": "The shortest distance between an atom of the substrate and one of the film.", "interface_dipole_eV": "How far joining raises the film's levels against the substrate's, from where a common vacuum level puts them."}, "search": ["the learned potential PET-MAD, with D3's dispersion, relaxed 32 placings, and has a work of separation of 1.37 J/m² for this one", "BaH₂ ends, before relaxing and in one cell of its face, in H, H at 0.8 Å, Ba₂ at 1.5 Å, H at 2.2 Å", "TiAl₃ ends, before relaxing and in one cell of its face, in TiAl₃, TiAl₃ at 2.3 Å"], "other_endings": [], "bonding": "shortest distance across 1.84 Å (Ti–H, the film's atom first); contacts within 1.17 times their covalent radii and 0.7 Å of both atoms' shortest: Ti–H 4.6 per nm² at 1.84–1.91 Å, Al–Ba 5.4 per nm² at 3.35–3.72 Å, Ti–Ba 0.8 per nm² at 3.76 Å", "structure": {"cell_A": [[8.255, 7.827, 0.0], [-8.255, 7.827, 0.0], [0.0, 0.0, 46.08]], "symbols": "H H Ba Ba H H H H Ba Ba H H H H Ba Ba H H H H Ba Ba H H H H Ba Ba H H H H Ba Ba H H H H Ba Ba H H H H Ba Ba H H H H Ba Ba H H H H Ba Ba H H H H Ba Ba H H H H Ba Ba H H H H Ba Ba H H H H Ba Ba H H H H Ba Ba H H H H Ba Ba H H H H Ba Ba H H H H Ba Ba H H H H Ba Ba H H H H Ba Ba H H H H Ba Ba H H H H Ba Ba H H H H Ba Ba H H H H Ba Ba H H Ti Al Al Al Ti Al Al Al Ti Al Al Al Ti Al Al Al Ti Al Al Al Ti Al Al Al Ti Al Al Al Ti Al Al Al Ti Al Al Al Ti Al Al Al Ti Al Al Al Ti Al Al Al Ti Al Al Al Ti Al Al Al Ti Al Al Al Ti Al Al Al Ti Al Al Al Ti Al Al Al Ti Al Al Al Ti Al Al Al Ti Al Al Al Ti Al Al Al Ti Al Al Al Ti Al Al Al Ti Al Al Al Ti Al Al Al Ti Al Al Al Ti Al Al Al Ti Al Al Al Ti Al Al Al", "substrate_atoms": 144, "positions_from_the_learned_potential_A": [[-1.03, 13.16, 6.69], [-1.03, 8.44, 7.03], [5.17, 6.83, 7.63], [-1.03, 10.86, 7.97], [-3.09, 12.21, 8.61], [-3.09, 9.24, 9.27], [-1.03, 14.21, 9.75], [-1.03, 11.19, 10.55], [-3.09, 12.65, 11.18], [-1.03, 8.7, 11.26], [5.16, 7.28, 11.94], [-3.1, 10.31, 12.73], [-1.03, 13.17, 13.12], [-1.03, 8.38, 13.91], [5.16, 6.93, 14.54], [-1.03, 10.85, 14.68], [-3.1, 12.29, 15.32], [-3.1, 9.25, 16.1], [-1.03, 14.23, 16.5], [-1.03, 11.19, 17.28], [-3.1, 12.63, 17.92], [-1.03, 8.72, 18.05], [5.16, 7.28, 18.69], [-3.1, 10.31, 19.47], [-1.03, 13.17, 19.87], [-1.03, 8.38, 20.65], [5.15, 6.92, 21.39], [-1.05, 10.88, 21.42], [-3.15, 12.23, 22.03], [-3.15, 9.11, 22.96], [-1.03, 13.85, 23.06], [-1.08, 11.09, 24.02], [-3.11, 12.66, 24.65], [-1.05, 8.64, 24.82], [5.17, 7.26, 24.1], [-3.99, 11.01, 26.73], [3.1, 5.33, 6.69], [-5.15, 8.44, 7.03], [1.04, 6.83, 7.63], [3.1, 3.04, 7.97], [1.03, 4.38, 8.61], [1.03, 1.41, 9.27], [3.1, 6.38, 9.75], [3.1, 3.36, 10.55], [1.03, 4.82, 11.18], [-5.16, 8.7, 11.26], [1.03, 7.28, 11.94], [1.03, 2.49, 12.73], [3.1, 5.34, 13.12], [-5.16, 8.38, 13.91], [1.03, 6.93, 14.54], [3.1, 3.02, 14.68], [1.03, 4.46, 15.32], [1.03, 1.43, 16.1], [3.1, 6.4, 16.5], [3.1, 3.36, 17.28], [1.03, 4.81, 17.92], [-5.16, 8.72, 18.05], [1.03, 7.28, 18.69], [1.03, 2.49, 19.47], [3.1, 5.34, 19.87], [-5.16, 8.38, 20.65], [1.03, 6.94, 21.28], [3.06, 3.01, 21.41], [1.03, 4.5, 22.05], [1.05, 1.58, 22.7], [2.85, 6.38, 23.31], [3.09, 3.36, 24.0], [1.07, 4.85, 24.71], [-5.25, 8.63, 24.76], [1.05, 7.4, 26.03], [1.72, 2.91, 26.5], [-5.15, 5.33, 6.69], [3.1, 8.44, 7.03], [1.04, 14.66, 7.63], [3.1, 10.86, 7.97], [1.03, 12.21, 8.61], [1.03, 9.24, 9.27], [-5.16, 6.38, 9.75], [3.1, 11.19, 10.55], [1.03, 12.65, 11.18], [3.1, 8.7, 11.26], [-7.22, 7.28, 11.94], [1.03, 10.31, 12.73], [-5.16, 5.34, 13.12], [3.1, 8.38, 13.91], [-7.22, 6.93, 14.54], [3.1, 10.85, 14.68], [1.03, 12.29, 15.32], [1.03, 9.25, 16.1], [-5.16, 6.4, 16.5], [3.1, 11.19, 17.28], [1.03, 12.63, 17.92], [3.1, 8.72, 18.05], [-7.22, 7.28, 18.69], [1.03, 10.31, 19.47], [-5.16, 5.34, 19.87], [3.1, 8.38, 20.65], [-7.2, 6.9, 21.38], [3.13, 10.85, 21.39], [1.06, 12.21, 21.99], [1.03, 9.16, 22.95], [-4.95, 6.28, 23.2], [3.06, 11.16, 23.99], [1.0, 12.59, 24.59], [3.24, 8.7, 24.78], [-7.21, 7.23, 24.18], [1.21, 9.61, 26.44], [-1.03, 5.33, 6.69], [7.23, 8.44, 7.03], [-3.09, 6.83, 7.63], [-1.03, 3.04, 7.97], [-3.09, 4.38, 8.61], [5.16, 9.24, 9.27], [-1.03, 6.38, 9.75], [-1.03, 3.36, 10.55], [-3.09, 4.82, 11.18], [7.22, 8.7, 11.26], [-3.1, 7.28, 11.94], [5.16, 10.31, 12.73], [-1.03, 5.34, 13.12], [7.22, 8.38, 13.91], [-3.1, 6.93, 14.54], [-1.03, 3.02, 14.68], [-3.1, 4.46, 15.32], [5.16, 9.25, 16.1], [-1.03, 6.4, 16.5], [-1.03, 3.36, 17.28], [-3.1, 4.81, 17.92], [7.22, 8.72, 18.05], [-3.1, 7.28, 18.69], [5.16, 10.31, 19.47], [-1.03, 5.34, 19.87], [7.22, 8.38, 20.65], [-3.1, 6.91, 21.27], [-1.0, 3.04, 21.36], [-3.06, 4.46, 21.98], [5.19, 9.51, 22.74], [-1.03, 6.39, 23.35], [-0.92, 3.39, 23.93], [-3.07, 4.62, 24.64], [7.23, 8.62, 24.48], [-3.43, 6.96, 25.93], [5.61, 10.01, 26.0], [-7.07, 8.76, 39.27], [-4.54, 9.39, 39.39], [-5.04, 6.75, 39.35], [0.79, 13.77, 39.35], [3.15, 3.0, 37.06], [0.67, 2.25, 37.01], [0.27, 15.13, 37.05], [-5.51, 8.1, 37.04], [-6.42, 6.68, 34.75], [-3.95, 7.47, 34.75], [-6.01, 9.42, 34.76], [-0.23, 0.82, 34.75], [-4.42, 8.81, 32.46], [-6.9, 8.02, 32.46], [-0.7, 2.15, 32.47], [1.78, 2.94, 32.46], [0.87, 1.52, 30.14], [-4.92, 10.12, 30.21], [-5.31, 7.34, 30.2], [0.46, 14.45, 30.14], [-3.73, 6.75, 27.8], [-6.23, 5.97, 27.74], [-0.07, 0.09, 27.83], [-5.8, 8.65, 28.06], [4.49, 7.19, 39.27], [7.02, 7.83, 39.39], [-1.74, 13.01, 39.35], [4.1, 4.38, 39.35], [6.45, 9.26, 37.06], [3.97, 8.51, 37.01], [3.57, 5.74, 37.05], [6.04, 6.54, 37.04], [5.13, 5.12, 34.75], [-0.65, 13.73, 34.75], [5.55, 7.85, 34.76], [3.07, 7.08, 34.75], [7.14, 7.24, 32.46], [4.66, 6.46, 32.46], [2.6, 8.41, 32.47], [5.08, 9.2, 32.46], [4.16, 7.76, 30.19], [6.65, 8.55, 30.14], [-2.03, 13.66, 30.19], [3.72, 5.06, 30.17], [-0.46, 12.98, 27.99], [-2.99, 12.33, 27.96], [3.22, 6.33, 27.83], [5.72, 7.16, 27.81], [-0.47, 5.63, 39.27], [2.06, 6.26, 39.39], [1.56, 3.62, 39.35], [-0.86, 2.82, 39.35], [1.5, 7.7, 37.06], [-0.98, 6.95, 37.01], [-1.38, 4.18, 37.05], [1.09, 4.97, 37.04], [0.18, 3.55, 34.75], [2.65, 4.34, 34.75], [0.59, 6.29, 34.76], [-1.88, 5.52, 34.75], [2.19, 5.67, 32.46], [-0.29, 4.89, 32.46], [-2.35, 6.84, 32.47], [0.12, 7.64, 32.46], [-0.78, 6.2, 30.2], [1.69, 7.0, 30.17], [1.27, 4.23, 30.2], [-1.21, 3.48, 30.13], [2.83, 3.53, 27.93], [0.33, 2.82, 27.71], [-1.7, 4.8, 27.87], [0.78, 5.57, 28.03], [2.83, 11.89, 39.27], [-2.89, 4.7, 39.39], [4.86, 9.88, 39.35], [2.45, 9.08, 39.35], [-3.45, 6.13, 37.06], [2.32, 13.21, 37.01], [1.92, 10.44, 37.05], [4.39, 11.23, 37.04], [3.48, 9.82, 34.75], [-2.3, 2.77, 34.75], [-4.36, 4.72, 34.76], [1.42, 11.78, 34.75], [-2.77, 4.11, 32.46], [3.01, 11.15, 32.46], [0.95, 13.11, 32.47], [-4.83, 6.07, 32.46], [2.5, 12.47, 30.18], [-3.27, 5.42, 30.15], [4.58, 10.52, 30.17], [2.09, 9.75, 30.16], [6.1, 9.86, 27.8], [3.62, 9.16, 28.0], [1.53, 11.06, 27.84], [-4.21, 4.04, 27.89], [-2.12, 10.32, 39.27], [0.41, 10.96, 39.39], [-0.09, 8.31, 39.35], [-2.51, 7.51, 39.35], [-0.15, 12.39, 37.06], [-2.64, 11.64, 37.01], [-3.03, 8.87, 37.05], [-0.56, 9.67, 37.04], [-1.47, 8.25, 34.75], [1.0, 9.03, 34.75], [-1.06, 10.98, 34.76], [-3.53, 10.21, 34.75], [0.53, 10.37, 32.46], [-1.94, 9.59, 32.46], [-4.0, 11.54, 32.47], [-1.53, 12.33, 32.46], [-2.46, 10.91, 30.18], [0.03, 11.67, 30.21], [-0.38, 8.95, 30.16], [-2.87, 8.18, 30.17], [1.19, 8.27, 27.76], [-1.31, 7.61, 27.96], [-3.38, 9.5, 27.89], [-0.93, 10.37, 27.88]], "relaxed_positions_A": [[-1.03, 13.16, 6.69], [-1.03, 8.44, 7.03], [5.17, 6.83, 7.63], [-1.03, 10.86, 7.97], [-3.09, 12.21, 8.61], [-3.09, 9.24, 9.27], [-1.03, 14.21, 9.75], [-1.03, 11.19, 10.55], [-3.09, 12.65, 11.18], [-1.03, 8.7, 11.26], [5.16, 7.28, 11.94], [-3.1, 10.31, 12.73], [-1.03, 13.17, 13.12], [-1.03, 8.38, 13.91], [5.16, 6.93, 14.54], [-1.03, 10.85, 14.68], [-3.1, 12.29, 15.32], [-3.1, 9.25, 16.1], [-1.03, 14.23, 16.5], [-1.03, 11.19, 17.28], [-3.1, 12.63, 17.92], [-1.03, 8.72, 18.05], [5.16, 7.28, 18.69], [-3.1, 10.31, 19.47], [-1.03, 13.17, 19.87], [-1.03, 8.38, 20.65], [5.16, 6.92, 21.32], [-1.04, 10.89, 21.4], [-3.15, 12.25, 21.97], [-3.15, 9.15, 22.97], [-1.03, 13.83, 23.06], [-1.1, 11.11, 24.01], [-3.14, 12.65, 24.55], [-1.08, 8.67, 24.78], [5.18, 7.24, 24.04], [-3.96, 11.19, 26.74], [3.1, 5.33, 6.69], [-5.15, 8.44, 7.03], [1.04, 6.83, 7.63], [3.1, 3.04, 7.97], [1.03, 4.38, 8.61], [1.03, 1.41, 9.27], [3.1, 6.38, 9.75], [3.1, 3.36, 10.55], [1.03, 4.82, 11.18], [-5.16, 8.7, 11.26], [1.03, 7.28, 11.94], [1.03, 2.49, 12.73], [3.1, 5.34, 13.12], [-5.16, 8.38, 13.91], [1.03, 6.93, 14.54], [3.1, 3.02, 14.68], [1.03, 4.46, 15.32], [1.03, 1.43, 16.1], [3.1, 6.4, 16.5], [3.1, 3.36, 17.28], [1.03, 4.81, 17.92], [-5.16, 8.72, 18.05], [1.03, 7.28, 18.69], [1.03, 2.49, 19.47], [3.1, 5.34, 19.87], [-5.16, 8.38, 20.65], [1.02, 6.94, 21.27], [3.06, 3.01, 21.37], [1.03, 4.5, 22.03], [1.06, 1.61, 22.77], [2.81, 6.35, 23.35], [3.09, 3.33, 23.96], [1.04, 4.73, 24.65], [-5.25, 8.61, 24.71], [0.12, 7.08, 26.81], [1.78, 2.87, 26.5], [-5.15, 5.33, 6.69], [3.1, 8.44, 7.03], [1.04, 14.66, 7.63], [3.1, 10.86, 7.97], [1.03, 12.21, 8.61], [1.03, 9.24, 9.27], [-5.16, 6.38, 9.75], [3.1, 11.19, 10.55], [1.03, 12.65, 11.18], [3.1, 8.7, 11.26], [-7.22, 7.28, 11.94], [1.03, 10.31, 12.73], [-5.16, 5.34, 13.12], [3.1, 8.38, 13.91], [-7.22, 6.93, 14.54], [3.1, 10.85, 14.68], [1.03, 12.29, 15.32], [1.03, 9.25, 16.1], [-5.16, 6.4, 16.5], [3.1, 11.19, 17.28], [1.03, 12.63, 17.92], [3.1, 8.72, 18.05], [-7.22, 7.28, 18.69], [1.03, 10.31, 19.47], [-5.16, 5.34, 19.87], [3.1, 8.38, 20.65], [-7.2, 6.91, 21.36], [3.14, 10.88, 21.36], [1.07, 12.23, 21.96], [1.01, 9.19, 22.96], [-4.93, 6.28, 23.21], [3.07, 11.18, 23.98], [1.0, 12.57, 24.56], [3.29, 8.72, 24.65], [-7.2, 7.2, 24.15], [1.17, 8.77, 26.05], [-1.03, 5.33, 6.69], [7.23, 8.44, 7.03], [-3.09, 6.83, 7.63], [-1.03, 3.04, 7.97], [-3.09, 4.38, 8.61], [5.16, 9.24, 9.27], [-1.03, 6.38, 9.75], [-1.03, 3.36, 10.55], [-3.09, 4.82, 11.18], [7.22, 8.7, 11.26], [-3.1, 7.28, 11.94], [5.16, 10.31, 12.73], [-1.03, 5.34, 13.12], [7.22, 8.38, 13.91], [-3.1, 6.93, 14.54], [-1.03, 3.02, 14.68], [-3.1, 4.46, 15.32], [5.16, 9.25, 16.1], [-1.03, 6.4, 16.5], [-1.03, 3.36, 17.28], [-3.1, 4.81, 17.92], [7.22, 8.72, 18.05], [-3.1, 7.28, 18.69], [5.16, 10.31, 19.47], [-1.03, 5.34, 19.87], [7.22, 8.38, 20.65], [-3.09, 6.92, 21.26], [-1.01, 3.05, 21.34], [-3.05, 4.48, 21.96], [5.19, 9.53, 22.76], [-1.0, 6.36, 23.41], [-0.93, 3.32, 23.91], [-3.05, 4.62, 24.61], [7.23, 8.59, 24.44], [-3.47, 6.98, 25.91], [5.65, 10.0, 25.98], [-7.07, 8.77, 39.31], [-4.54, 9.41, 39.43], [-5.05, 6.76, 39.4], [0.79, 13.79, 39.4], [3.15, 3.01, 37.11], [0.66, 2.26, 37.06], [0.26, 15.15, 37.1], [-5.52, 8.12, 37.09], [-6.43, 6.7, 34.8], [-3.95, 7.48, 34.8], [-6.01, 9.43, 34.8], [-0.23, 0.83, 34.79], [-4.42, 8.82, 32.5], [-6.9, 8.04, 32.5], [-0.71, 2.16, 32.51], [1.77, 2.95, 32.5], [0.87, 1.53, 30.16], [-4.92, 10.14, 30.25], [-5.32, 7.35, 30.25], [0.46, 14.44, 30.17], [-3.73, 6.74, 27.79], [-6.24, 5.98, 27.73], [-0.07, 0.12, 27.86], [-5.78, 8.66, 28.09], [4.48, 7.2, 39.31], [7.01, 7.84, 39.43], [-1.75, 13.02, 39.4], [4.09, 4.39, 39.4], [6.45, 9.27, 37.11], [3.96, 8.52, 37.06], [3.57, 5.75, 37.1], [6.04, 6.55, 37.09], [5.13, 5.13, 34.8], [-0.65, 13.74, 34.8], [5.54, 7.87, 34.8], [3.07, 7.09, 34.79], [7.13, 7.25, 32.5], [4.66, 6.47, 32.5], [2.6, 8.42, 32.51], [5.07, 9.21, 32.5], [4.16, 7.78, 30.2], [6.64, 8.57, 30.17], [-2.03, 13.66, 30.21], [3.74, 5.06, 30.19], [-0.46, 12.99, 28.0], [-2.98, 12.33, 27.9], [3.22, 6.39, 27.83], [5.74, 7.17, 27.87], [-0.47, 5.64, 39.31], [2.06, 6.28, 39.43], [1.56, 3.63, 39.4], [-0.86, 2.83, 39.4], [1.5, 7.71, 37.11], [-0.99, 6.96, 37.06], [-1.39, 4.19, 37.1], [1.09, 4.98, 37.09], [0.18, 3.57, 34.8], [2.65, 4.35, 34.8], [0.59, 6.3, 34.8], [-1.88, 5.53, 34.79], [2.18, 5.69, 32.5], [-0.3, 4.91, 32.5], [-2.36, 6.86, 32.51], [0.12, 7.65, 32.5], [-0.79, 6.21, 30.21], [1.69, 7.01, 30.2], [1.28, 4.23, 30.25], [-1.19, 3.48, 30.16], [2.84, 3.56, 27.94], [0.34, 2.87, 27.7], [-1.7, 4.82, 27.93], [0.8, 5.58, 28.06], [2.83, 11.9, 39.31], [-2.89, 4.71, 39.43], [4.86, 9.89, 39.4], [2.44, 9.09, 39.4], [-3.45, 6.14, 37.11], [2.31, 13.22, 37.06], [1.91, 10.45, 37.1], [4.39, 11.25, 37.09], [3.48, 9.83, 34.8], [-2.3, 2.78, 34.8], [-4.36, 4.74, 34.8], [1.42, 11.79, 34.79], [-2.77, 4.12, 32.5], [3.0, 11.17, 32.5], [0.94, 13.12, 32.51], [-4.83, 6.08, 32.5], [2.5, 12.48, 30.21], [-3.27, 5.44, 30.19], [4.58, 10.52, 30.2], [2.09, 9.74, 30.21], [6.12, 9.89, 27.79], [3.6, 9.22, 27.95], [1.53, 11.1, 27.94], [-4.19, 4.08, 27.94], [-2.12, 10.33, 39.31], [0.41, 10.97, 39.43], [-0.1, 8.33, 39.4], [-2.51, 7.52, 39.4], [-0.15, 12.41, 37.11], [-2.64, 11.66, 37.06], [-3.04, 8.88, 37.1], [-0.56, 9.68, 37.09], [-1.48, 8.26, 34.8], [1.0, 9.05, 34.8], [-1.06, 11.0, 34.8], [-3.54, 10.22, 34.79], [0.53, 10.38, 32.5], [-1.95, 9.6, 32.5], [-4.01, 11.55, 32.51], [-1.53, 12.34, 32.5], [-2.46, 10.92, 30.19], [0.03, 11.69, 30.24], [-0.39, 8.96, 30.2], [-2.86, 8.17, 30.22], [1.16, 8.27, 27.82], [-1.32, 7.61, 27.94], [-3.37, 9.49, 27.95], [-0.9, 10.35, 27.89]], "largest_force_eV_per_A": 0.037}, "notes_on_the_results": {"warnings": ["The joined cell has rearranged, moving an atom of H in BaH₂ by 1.7 Å, and another search could end elsewhere."]}, "run_times": ["structure search with the learned potential PET-MAD and D3 (264 atoms): 530 s on 16 vCPUs (AMD EPYC).", "r²SCAN+rVV10 potentials and edges of a bulk crystal in our DFT code (12 atoms): 6 s on 16 vCPUs (AMD EPYC).", "HSE06 band edges of a bulk crystal in our DFT code (12 atoms): 14 s on 16 vCPUs (Intel Xeon).", "r²SCAN+rVV10 relaxation of a slab in our DFT code, 3 runs (120 to 264 atoms): 60 to 1,204 s each on 16 vCPUs (AMD EPYC, Intel Xeon).", "r²SCAN+rVV10 single point of a slab in our DFT code (264 atoms): 237 s on 60 vCPUs (Intel Xeon).", "r²SCAN+rVV10 single point of a slab in our DFT code, 2 runs (120 to 144 atoms): 139 to 161 s each on 16 vCPUs (Intel Xeon)."]}